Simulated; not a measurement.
{"material": "Fm-3m Ir(100) on I4/mmm K₂UO₄(001)", "family": "metals on semiconductors and insulators", "design": {"substrate": "K2UO4", "film": "Ir", "fit": 1}, "method": "One abrupt interface between two stoichiometric slabs in vacuum, at 0 K, with the film strained to the substrate. Indices are on the axes of each space group's standard setting. Each crystal was relaxed beforehand in r²SCAN+rVV10 in VASP. The learned potential PET-MAD ranked its faces and endings, and with D3 chose the arrangement, and but for magnetic metals and some other magnets set the film's thinning and inner displacements and each slab's far face, which DFT holds as they are. r²SCAN+rVV10 in our DFT code (PAW, 480 eV, dipole correction) relaxed up to 6 Å on each side of the interface, and the same atoms of each slab alone, for up to three pairs of endings. The values are those of the pair with the highest work of separation less the cost of its two cuts, which is the potential's less what the bare slabs gain in DFT. Band edges are those of the unstrained bulk crystals in HSE06, plus any spin–orbit shift from r²SCAN in VASP, lined up by the atoms' potentials in each slab's middle, and followed to the interface along any field there.", "check_against_measurements": {"summary": "The barriers were compared with published measurements on 249 pairs, whatever face was measured and with a pair's two barriers related by its measured gap, and were 0.45 eV off for electrons and 0.53 for holes (root mean square), with the largest misses on wide gaps. Their differences between two substrates under one metal beat predicting none, though for electrons only narrowly without the gaps of over 5 eV, but those between two metals on one substrate didn't: they were 0.44 eV off against 0.38, though 70% of those measured at 0.2 eV or more had the right sign. The works were compared with those of 62 pairs, mostly from liquid drops on ceramics or glass and then raised by 28% (the median by which the solid metals' calculated surface energies exceed their liquids' measured surface tensions), and were 0.76 J/m² too high on average, most of all on nitrides, SiC and diamond, and their differences were worse than predicting none (1.04 against 0.54 J/m²). The dipole is unchecked. Where two metals' barriers were calculated to differ by 0.65 eV or more, the measured difference was typically a third of that, so a ranking of metals is the calculation's, and may not hold in real contacts. The 25 electron barriers that were calculated at 0.6 eV or less, with 1.5 eV or more for holes, were 0.5 eV too low on average. About a fifth of the library was added after this comparison: most of its magnets, ordered alloys and semimetals, every crystal of over 24 atoms, and those with Pr, Nd or a noble gas. Eleven electron barriers with those metals, seven of them Cr's, were then 0.77 eV off, or 0.43 without Cr on BN, which was 2.2 eV too low. Three more were stopped unfinished.", "properties": {"electron barrier": {"bar": "missed, with an error in a change of substrate of 0.63 eV, against a bar of 0.40 and 1.31 for predicting no change", "least_change_taken_as_resolved": "0.65 eV"}, "hole barrier": {"bar": "missed, with an error in a change of substrate of 0.80 eV, against a bar of 0.40 and 1.71 for predicting no change", "least_change_taken_as_resolved": "0.8 eV"}}, "failed": {"a barrier's change between two metals on one substrate": "an error of 0.44 eV, against a bar of 0.40 and 0.38 for predicting no change", "work of separation": "an error in a change of 1.04 J/m², against a bar of 0.45 and 0.54 for predicting no change"}}, "known_limit": "Against measurements of liquid metals on crystals with a gap, this method's works of separation did worse than predicting no change. They are those of ideal, clean faces, and can be many times the measured ones, above all on diamond, SiC and nitrides.", "warnings": ["Nothing tests how far the two crystals would react in time, or whether this interface could be grown. Other faces, endings or oxygen contents can give very different values."], "substrate": {"formula": "K2UO4", "space_group": "I4/mmm", "lattice_lengths_A": [4.313, 4.313, 13.158], "face": "(001)", "cells_in_the_ending": 1, "outer_planes_before_relaxing": "KO, UO₂ at 2.0 Å", "on_the_relaxed_bare_face": "each element's outermost atom lies at a depth of 0.0 Å for K, 0.1 Å for O and 2.0 Å for U", "hse06_gap_eV": 3.28, "r2scan_rvv10_gap_without_spin_orbit_coupling_eV": 2.23, "spin_orbit_coupling_included": true, "bare_ionisation_energy_eV": 4.66, "bare_electron_affinity_eV": 1.38}, "film": {"formula": "Ir", "space_group": "Fm-3m", "lattice_lengths_A": [3.833, 3.833, 3.833], "face": "(100)", "cells_in_the_ending": 1, "outer_planes_before_relaxing": "Ir, Ir at 1.9 Å", "note": "The lattice lengths are the unstrained crystal's, and the bare levels the strained film's.", "bare_work_function_eV": 5.73}, "fit": "5 cells of Ir(100) on 2 of K₂UO₄(001), with [031] along [1-10], in 37.2 Å² and 77 atoms; the film is strained by +0.7% and +0.7% in the plane and −0.4% along its normal", "values": {"electron_barrier_eV": 1.98, "hole_barrier_eV": 1.3, "work_of_separation_J_per_m2": 0.54, "shortest_distance_across_A": 2.98, "interface_dipole_eV": 2.37}, "standard_errors": {}, "definitions": {"electron_barrier_eV": "The substrate's conduction edge less the Fermi level.", "hole_barrier_eV": "The Fermi level less the substrate's valence edge.", "work_of_separation_J_per_m2": "The energy to part the interface into two relaxed slabs, with the film still strained.", "shortest_distance_across_A": "The shortest distance between an atom of the substrate and one of the film.", "interface_dipole_eV": "How far joining raises the film's levels against the substrate's, from where a common vacuum level puts them."}, "search": ["the learned potential PET-MAD, with D3's dispersion, relaxed 32 placings, and has a work of separation of 0.54 J/m² for this one", "K₂UO₄ ends, before relaxing and in one cell of its face, in KO, UO₂ at 2.0 Å"], "other_endings": [], "bonding": "shortest distance across 2.98 Å (Ir–O, the film's atom first); contacts within 1.17 times their covalent radii and 0.7 Å of both atoms' shortest: Ir–K 16.1 per nm² at 3.17–3.68 Å", "structure": {"cell_A": [[4.313, 4.313, 0.0], [-4.313, 4.313, 0.0], [0.0, 0.0, 44.8]], "symbols": "K O U O O O K K O U O O O K K O U O O O K K O U O O O K K O U O O O K K O U O O O K Ir Ir Ir Ir Ir Ir Ir Ir Ir Ir Ir Ir Ir Ir Ir Ir Ir Ir Ir Ir Ir Ir Ir Ir Ir Ir Ir Ir Ir Ir Ir Ir Ir Ir Ir", "substrate_atoms": 42, "positions_from_the_learned_potential_A": [[2.15, 2.16, 6.73], [-0.0, 0.01, 6.78], [4.31, 4.32, 8.69], [2.15, 4.31, 8.68], [-0.01, 6.47, 8.69], [-0.0, 0.0, 10.62], [2.16, 2.16, 10.69], [4.31, 4.31, 13.24], [2.16, 2.16, 13.3], [2.16, 2.16, 15.24], [-0.0, 6.47, 15.24], [2.16, 4.31, 15.24], [2.16, 2.16, 17.17], [0.0, 0.0, 17.23], [-2.11, 6.44, 19.8], [0.08, 8.46, 19.83], [0.0, 8.62, 21.76], [-2.15, 4.3, 21.83], [0.0, 2.15, 21.55], [-0.08, 0.18, 23.64], [2.1, 2.11, 23.76], [2.15, 6.47, 6.73], [-0.0, 4.32, 6.78], [-0.0, 4.32, 8.69], [-2.16, 4.31, 8.68], [-0.01, 2.16, 8.69], [-0.0, 4.32, 10.62], [-2.16, 2.16, 10.69], [-0.0, 4.31, 13.24], [2.16, 6.47, 13.3], [2.16, 6.47, 15.24], [-0.0, 2.16, 15.24], [-2.16, 4.31, 15.24], [2.16, 6.47, 17.17], [0.0, 4.31, 17.23], [2.13, 6.48, 19.79], [-0.07, 4.46, 19.83], [0.01, 4.3, 21.75], [2.17, 4.31, 21.63], [0.0, 6.46, 21.92], [0.1, 4.12, 23.64], [-2.09, 2.16, 23.75], [0.47, 3.45, 38.07], [1.33, 1.72, 36.26], [0.46, 3.45, 34.34], [1.33, 1.73, 32.42], [0.46, 3.45, 30.51], [1.32, 1.74, 28.57], [0.47, 3.45, 26.74], [-1.26, 6.9, 38.07], [-0.4, 5.17, 36.26], [-1.26, 6.9, 34.34], [-0.4, 5.18, 32.42], [-1.26, 6.9, 30.5], [-0.4, 5.16, 28.59], [-1.25, 6.89, 26.79], [-0.4, 0.86, 38.07], [0.46, 7.76, 36.26], [-0.4, 0.86, 34.34], [0.46, 7.77, 32.42], [-0.4, 0.86, 30.51], [0.47, 7.77, 28.59], [-0.4, 0.86, 26.74], [-2.12, 4.31, 38.07], [-1.26, 2.59, 36.26], [-2.12, 4.31, 34.34], [-1.26, 2.59, 32.42], [-2.12, 4.31, 30.5], [-1.25, 2.58, 28.57], [-2.12, 4.31, 26.77], [1.33, 6.04, 38.07], [2.19, 4.31, 36.26], [1.33, 6.04, 34.34], [2.19, 4.32, 32.42], [1.33, 6.04, 30.5], [2.19, 4.31, 28.58], [1.32, 6.04, 26.79]], "relaxed_positions_A": [[2.15, 2.16, 6.73], [-0.0, 0.01, 6.78], [4.31, 4.32, 8.69], [2.15, 4.31, 8.68], [-0.01, 6.47, 8.69], [-0.0, 0.0, 10.62], [2.16, 2.16, 10.69], [4.31, 4.31, 13.24], [2.16, 2.16, 13.3], [2.16, 2.16, 15.24], [0.0, 6.47, 15.24], [2.16, 4.31, 15.24], [2.16, 2.16, 17.17], [0.0, 0.0, 17.23], [-2.11, 6.45, 19.82], [0.06, 8.46, 19.91], [0.0, 8.63, 21.83], [-2.15, 4.31, 21.88], [0.01, 2.15, 21.62], [-0.07, 0.22, 23.74], [2.11, 2.13, 23.72], [2.15, 6.47, 6.73], [-0.0, 4.32, 6.78], [-0.0, 4.32, 8.69], [-2.16, 4.31, 8.68], [-0.01, 2.16, 8.69], [-0.0, 4.32, 10.62], [-2.16, 2.16, 10.69], [0.0, 4.31, 13.24], [2.16, 6.47, 13.3], [2.16, 6.47, 15.24], [0.0, 2.16, 15.24], [-2.16, 4.31, 15.24], [2.16, 6.47, 17.17], [0.0, 4.31, 17.23], [2.12, 6.48, 19.82], [-0.05, 4.47, 19.91], [0.01, 4.3, 21.83], [2.16, 4.31, 21.74], [0.01, 6.46, 22.01], [0.09, 4.09, 23.74], [-2.1, 2.17, 23.72], [0.46, 3.44, 37.98], [1.32, 1.72, 36.17], [0.46, 3.45, 34.24], [1.32, 1.72, 32.32], [0.46, 3.45, 30.42], [1.3, 1.74, 28.48], [0.47, 3.46, 26.63], [-1.26, 6.89, 37.98], [-0.4, 5.17, 36.17], [-1.27, 6.9, 34.24], [-0.4, 5.17, 32.32], [-1.27, 6.9, 30.41], [-0.41, 5.16, 28.51], [-1.25, 6.88, 26.72], [-0.4, 0.86, 37.98], [0.46, 7.76, 36.17], [-0.4, 0.86, 34.24], [0.46, 7.76, 32.32], [-0.41, 0.86, 30.42], [0.46, 7.78, 28.51], [-0.41, 0.85, 26.63], [-2.13, 4.31, 37.98], [-1.27, 2.58, 36.17], [-2.13, 4.31, 34.24], [-1.27, 2.59, 32.32], [-2.13, 4.31, 30.41], [-1.25, 2.57, 28.48], [-2.13, 4.31, 26.7], [1.32, 6.03, 37.98], [2.18, 4.31, 36.17], [1.32, 6.04, 34.24], [2.18, 4.31, 32.32], [1.32, 6.04, 30.41], [2.18, 4.31, 28.49], [1.31, 6.05, 26.72]], "largest_force_eV_per_A": 0.033}, "run_times": ["structure search with the learned potential PET-MAD and D3 (77 atoms): 150 s on 16 vCPUs (AMD EPYC).", "r²SCAN+rVV10 potentials and edges of a bulk crystal in our DFT code (7 atoms): 7 s on 16 vCPUs (AMD EPYC).", "HSE06 band edges of a bulk crystal in our DFT code (7 atoms): 39 s on 16 vCPUs (AMD EPYC).", "r²SCAN+rVV10 relaxation of a slab in our DFT code, 3 runs (42 to 77 atoms): 157 to 3,757 s each on 16 vCPUs (AMD EPYC).", "r²SCAN+rVV10 single point of a slab in our DFT code, 2 runs (42 to 77 atoms): 116 to 2,797 s each on 16 vCPUs (AMD EPYC).", "r²SCAN+rVV10 relaxation of a slab in our DFT code (35 atoms): 41 s on 16 vCPUs (AMD EPYC).", "r²SCAN+rVV10 single point of a slab in our DFT code (35 atoms): 75 s on 16 vCPUs (Intel Xeon)."]}